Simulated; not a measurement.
{"material": "amorphous Si₅₅La₂₅Sr₂₀ oxynitride with 19% N", "family": "silicate, aluminate and oxynitride glasses", "design": {"Al": 0, "Mg": 0, "Sr": 20, "La": 25, "Y": 0, "Sc": 0, "Ta": 0, "Ti": 0, "nitrogen": 19}, "nominal_atomic_percent": {"Si": 21.74, "La": 9.88, "Sr": 7.91, "O": 48.98, "N": 11.49}, "method": "One small cell of this glass, which a learned potential quenched from the melt. r²SCAN in the DFT code relaxed the atoms without spin, in a cell whose volume the potential had set, and HSE06 was run on the result. A gap lies between a cell's highest filled and lowest empty levels at Γ, so tail and defect states count. The formation energy is from the elements' crystals and O₂ and N₂ molecules, with no correction. The quench is many orders of magnitude faster than any real melt's, and the glass has no hydrogen or pores, so a deposited film may be denser or lighter. This composition may crystallise, unmix or lose nitrogen when it is really melted.", "check_against_measurements": "None of these values has been checked against measurements.", "atoms_in_the_cell": {"La": 8, "N": 8, "O": 38, "Si": 16, "Sr": 6}, "shows_crystalline_order": false, "formation_energy_ev_per_atom": -2.891, "r2scan_gap_ev": 3.625, "hse06_gap_ev": 4.583, "relaxation": {"converged": true, "steps": 7, "energy_change_ev": -0.138, "largest_force_left_ev_per_angstrom": 0.057}, "structure_from_the_learned_potential": {"cubic_cell_side_angstrom": 10.37, "positions_angstrom": {"La": [[2.416, 1.882, 5.493], [3.948, 8.409, 4.724], [8.267, 3.698, 3.441], [7.758, 10.224, 3.856], [2.963, 1.878, 9.823], [1.243, 5.807, 0.272], [5.983, 7.377, 2.053], [7.928, 6.763, 5.603]], "N": [[0.998, 1.778, 7.654], [6.366, 0.449, 5.906], [1.915, 2.836, 1.736], [4.348, 1.747, 7.478], [7.054, 2.813, 7.354], [9.735, 8.868, 3.742], [9.344, 3.905, 8.467], [2.065, 10.195, 3.563]], "O": [[9.484, 7.504, 7.175], [8.298, 7.756, 1.7], [7.258, 5.534, 7.566], [3.898, 9.609, 6.671], [4.891, 3.938, 6.009], [0.425, 9.575, 8.266], [5.547, 0.873, 0.088], [3.886, 8.654, 2.283], [2.754, 5.418, 2.081], [4.933, 4.03, 8.678], [6.049, 8.427, 10.281], [1.718, 3.915, 9.04], [3.765, 6.075, 9.79], [10.19, 7.542, 9.723], [8.842, 0.714, 7.203], [0.567, 7.208, 1.989], [0.196, 2.138, 10.147], [3.925, 6.033, 4.864], [8.282, 1.915, 4.951], [7.976, 0.011, 10.004], [4.069, 1.012, 2.195], [4.008, 3.637, 3.518], [6.428, 8.085, 4.307], [6.23, 5.394, 0.357], [1.77, 7.242, 8.119], [0.584, 10.359, 5.711], [6.281, 9.948, 2.186], [9.859, 4.19, 1.388], [4.215, 3.698, 0.744], [6.632, 2.188, 2.195], [9.636, 1.718, 2.153], [5.77, 9.888, 8.35], [1.648, 7.943, 4.991], [1.846, 3.891, 5.526], [9.18, 6.147, 3.66], [6.261, 5.048, 3.908], [2.398, 10.129, 0.615], [8.668, 4.479, 5.737]], "Si": [[0.282, 2.736, 1.386], [0.082, 0.439, 7.225], [5.125, 0.275, 7.031], [0.294, 7.91, 8.189], [5.356, 3.097, 7.364], [9.526, 7.475, 2.742], [5.644, 1.001, 1.762], [6.46, 9.937, 9.83], [0.372, 3.021, 8.645], [3.006, 10.051, 2.16], [4.807, 4.7, 4.53], [8.186, 4.204, 7.28], [0.892, 9.282, 4.42], [3.185, 3.86, 2.082], [7.62, 1.479, 6.384], [4.833, 4.9, 10.103]], "Sr": [[7.91, 6.78, 9.522], [3.647, 8.474, 9.202], [1.343, 5.723, 4.05], [10.151, 9.777, 0.66], [7.889, 2.53, 10.172], [2.877, 5.265, 7.266]]}}, "structure_relaxed_by_dft": {"cubic_cell_side_angstrom": 10.37, "positions_angstrom": {"La": [[2.397, 1.92, 5.486], [3.946, 8.429, 4.728], [8.234, 3.715, 3.465], [7.796, 10.221, 3.849], [2.952, 1.906, 9.849], [1.255, 5.814, 0.273], [5.988, 7.411, 2.062], [7.937, 6.79, 5.601]], "N": [[0.955, 1.784, 7.629], [6.335, 0.438, 5.896], [1.946, 2.841, 1.672], [4.355, 1.732, 7.509], [7.058, 2.82, 7.327], [9.75, 8.849, 3.728], [9.331, 3.923, 8.477], [2.086, 10.163, 3.558]], "O": [[9.472, 7.515, 7.22], [8.312, 7.764, 1.678], [7.261, 5.545, 7.553], [3.9, 9.582, 6.718], [4.85, 3.916, 6.015], [0.436, 9.585, 8.247], [5.548, 0.851, 0.078], [3.904, 8.647, 2.255], [2.759, 5.429, 2.09], [4.939, 4.033, 8.664], [6.058, 8.421, 10.267], [1.704, 3.913, 9.023], [3.788, 6.071, 9.77], [10.188, 7.588, 9.757], [8.813, 0.68, 7.166], [0.556, 7.166, 2.004], [0.185, 2.149, 10.156], [3.903, 6.026, 4.908], [8.267, 1.917, 4.938], [7.985, 0.012, 9.977], [4.107, 0.971, 2.216], [3.987, 3.651, 3.527], [6.411, 8.095, 4.282], [6.261, 5.366, 0.329], [1.753, 7.231, 8.159], [0.566, 10.364, 5.686], [6.341, 9.944, 2.164], [9.911, 4.196, 1.449], [4.218, 3.723, 0.736], [6.643, 2.184, 2.155], [9.66, 1.704, 2.169], [5.791, 9.864, 8.342], [1.645, 7.954, 5.026], [1.815, 3.914, 5.563], [9.141, 6.139, 3.647], [6.238, 5.063, 3.954], [2.406, 10.132, 0.61], [8.69, 4.482, 5.736]], "Si": [[0.286, 2.731, 1.404], [0.058, 0.428, 7.198], [5.114, 0.261, 7.044], [0.285, 7.926, 8.222], [5.357, 3.085, 7.359], [9.516, 7.461, 2.734], [5.668, 0.974, 1.751], [6.472, 9.929, 9.819], [0.357, 3.017, 8.64], [3.022, 10.037, 2.157], [4.783, 4.705, 4.552], [8.185, 4.216, 7.272], [0.892, 9.275, 4.419], [3.194, 3.881, 2.081], [7.596, 1.468, 6.362], [4.858, 4.901, 10.084]], "Sr": [[7.926, 6.785, 9.507], [3.656, 8.484, 9.204], [1.337, 5.741, 4.069], [10.136, 9.788, 0.668], [7.893, 2.504, 10.18], [2.857, 5.264, 7.271]]}}, "run_times": ["a learned potential's quench at 7 K/ps in LAMMPS, 4 melts to a run, 4 runs (400 to 402 atoms): 4,209 to 4,425 s each on 4 vCPUs (AMD EPYC).", "a learned potential's quench of 6 small cells in LAMMPS (81 atoms): 283 s on 4 vCPUs (AMD EPYC).", "r²SCAN relaxation, 6 runs (76 to 81 atoms): 34 to 66 s each on 16 vCPUs (AMD EPYC, Intel Xeon).", "r²SCAN single point, 6 runs (76 to 81 atoms): 8 to 17 s each on 16 vCPUs (AMD EPYC, Intel Xeon).", "HSE06 single point, 6 runs (76 to 81 atoms): 17 to 47 s each on 16 vCPUs (Intel Xeon)."]}